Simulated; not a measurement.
{"material": "Pnma Bi₂S₃(100) on Pnma PrScO₃(100)", "family": "junctions of semiconductors and insulators", "design": {"substrate": "PrScO3", "film": "Bi2S3", "fit": 1}, "method": "One abrupt interface between two stoichiometric slabs in vacuum, at 0 K, with the film strained to the substrate. Indices are on the axes of each space group's standard setting. Each crystal was relaxed beforehand in r²SCAN+rVV10 in VASP. The learned potential PET-MAD ranked its faces and endings, and with D3 chose the arrangement, and but for magnetic metals and some other magnets set the film's thinning and inner displacements and each slab's far face, which DFT holds as they are. r²SCAN+rVV10 in our DFT code (PAW, 480 eV, dipole correction) relaxed up to 6 Å on each side of the interface, and the same atoms of each slab alone, for up to three pairs of endings. The values are those of the pair with the highest work of separation less the cost of its two cuts, which is the potential's less what the bare slabs gain in DFT. Band edges are those of the unstrained bulk crystals in HSE06, plus any spin–orbit shift, lined up by the atoms' potentials in each slab's middle, and followed to the interface along any field there. The spin–orbit shifts of Bi₂S₃ are HSE06's own, on that build. They're how far the whole zone's edges move, against the mean potential, when the coupling is turned on. The spin–orbit shifts of PrScO₃ are from r²SCAN in VASP.", "check_against_measurements": {"summary": "The valence offsets were compared with published measurements on 103 pairs, whatever face was measured, and the conduction offsets on 40, many of them derived from measured gaps. They were 0.91 and 0.93 eV off (root mean square). Half of the valence offsets were within 0.38 eV, but 19 missed by over 1 eV, and the worst by 3.9 eV. Sorted afterwards, those with a face that is said to be made neutral by a partly filled plane, or with a warning of a field, did no better than predicting no change, and those with a gap of over 6 eV were about 1.2 eV off. The work and the dipole are unchecked. About a fifth of the library was added after this comparison: most of its magnets, ordered alloys and semimetals, every crystal of over 24 atoms, and those with Pr, Nd or a noble gas.", "properties": {"valence offset": {"bar": "missed, with a mean error in a change of 0.92 eV, against a bar of 0.35 and 1.76 for predicting no change", "least_change_taken_as_resolved": "0.95 eV"}, "conduction offset": {"bar": "missed, with a mean error in a change of 0.70 eV, against a bar of 0.35 and 1.42 for predicting no change", "least_change_taken_as_resolved": "0.95 eV"}}}, "warnings": ["The 4f electrons of Pr are held in the core, as for a trivalent atom, by pslibrary's PAW files with an added f projector that was set by agreement with VASP.", "In real PrScO₃, 4f levels can lie inside this gap, which may then be narrower by over 1 eV, with a higher valence edge, and neither code has them.", "Nothing tests how far the two crystals would react in time, or whether this interface could be grown. Other faces, endings or oxygen contents can give very different values."], "caution": "Some of these results are doubtful; see the notes after them.", "substrate": {"formula": "PrScO3", "space_group": "Pnma", "lattice_lengths_A": [5.805, 8.038, 5.608], "face": "(100)", "cells_in_the_ending": 1, "outer_planes_before_relaxing": "O₂, PrO at 0.9 Å, Sc₂O at 1.2 Å, Pr at 1.5 Å", "on_the_relaxed_bare_face": "each element's outermost atom lies at a depth of 0.0 Å for O, 0.7 Å for Pr and 0.9 Å for Sc", "hse06_gap_eV": 6.07, "r2scan_rvv10_gap_without_spin_orbit_coupling_eV": 4.87, "spin_orbit_coupling_included": true, "bare_ionisation_energy_eV": 7.08, "bare_electron_affinity_eV": 1.01}, "film": {"formula": "Bi2S3", "space_group": "Pnma", "lattice_lengths_A": [11.379, 3.986, 11.102], "face": "(100)", "cells_in_the_ending": 1, "outer_planes_before_relaxing": "S, Bi at 0.6 Å, S at 1.0 Å, S at 1.9 Å", "on_the_relaxed_bare_face": "each element's outermost atom lies at a depth of 0.0 Å for S and 0.7 Å for Bi", "note": "The lattice lengths are the unstrained crystal's, and the bare levels the strained film's.", "hse06_gap_eV": 1.47, "r2scan_rvv10_gap_without_spin_orbit_coupling_eV": 1.64, "spin_orbit_coupling_included": true, "bare_ionisation_energy_eV": 6.14, "bare_electron_affinity_eV": 4.67}, "fit": "2 cells of Bi₂S₃(100) on 2 of PrScO₃(100), with [010] along [010], in 90.2 Å² and 220 atoms; the film is strained by +1.0% and +0.8% in the plane and −0.4% along its normal", "values": {"valence_offset_eV": 1.42, "conduction_offset_eV": -3.18, "work_of_separation_J_per_m2": 0.7, "shortest_distance_across_A": 2.44, "interface_dipole_eV": 0.48, "alignment": "straddling (type I), with the lower conduction edge in Bi₂S₃ and the higher valence edge in Bi₂S₃"}, "standard_errors": {}, "definitions": {"valence_offset_eV": "The film's valence edge less the substrate's.", "conduction_offset_eV": "The film's conduction edge less the substrate's.", "work_of_separation_J_per_m2": "The energy to part the interface into two relaxed slabs, with the film still strained.", "shortest_distance_across_A": "The shortest distance between an atom of the substrate and one of the film.", "interface_dipole_eV": "How far joining raises the film's levels against the substrate's, from where a common vacuum level puts them."}, "search": ["the learned potential PET-MAD, with D3's dispersion, relaxed 32 placings, and has a work of separation of 0.81 J/m² for this one", "PrScO₃ ends, before relaxing and in one cell of its face, in O₂, PrO at 0.9 Å, Sc₂O at 1.2 Å, Pr at 1.5 Å", "Bi₂S₃ ends, before relaxing and in one cell of its face, in S, Bi at 0.6 Å, S at 1.0 Å, S at 1.9 Å", "the potential has no spin, and was given La in place of Pr"], "other_endings": [], "bonding": "shortest distance across 2.44 Å (Bi–O, the film's atom first); contacts within 1.17 times their covalent radii and 0.7 Å of both atoms' shortest: Bi–O 1.1 per nm² at 2.44 Å, S–Sc 2.2 per nm² at 2.72–2.73 Å, S–Pr 4.4 per nm² at 3.05–3.50 Å, Bi–Pr 1.1 per nm² at 3.63 Å", "structure": {"cell_A": [[0.0, 8.038, 0.0], [-11.217, 0.0, 0.0], [0.0, 0.0, 56.0]], "symbols": "O O Pr O Sc Sc O Pr O O O O Pr O Sc Sc O Pr O O O O Pr O Sc Sc O Pr O O O O Pr O Sc Sc O Pr O O O O Pr O Sc Sc O Pr O O O O Pr O Sc Sc O Pr O O O O Pr O Sc Sc O Pr O O O O Pr O Sc Sc O Pr O O O O Pr O Sc Sc O Pr O O O O Pr O Sc Sc O Pr O O O O Pr O Sc Sc O Pr O O O O Pr O Sc Sc O Pr O O O O Pr O Sc Sc O Pr O O O O Pr O Sc Sc O Pr O O S Bi S S Bi Bi S S Bi S S Bi S S Bi Bi S S Bi S S Bi S S Bi Bi S S Bi S S Bi S S Bi Bi S S Bi S S Bi S S Bi Bi S S Bi S S Bi S S Bi Bi S S Bi S S Bi S S Bi Bi S S Bi S S Bi S S Bi Bi S S Bi S", "substrate_atoms": 140, "positions_from_the_learned_potential_A": [[-1.95, 3.91, 6.7], [-1.95, 0.11, 6.7], [-2.71, 6.03, 7.4], [-5.12, 2.01, 7.32], [-5.77, 0.1, 7.65], [-5.78, 3.92, 7.65], [-0.38, 6.03, 7.69], [-2.84, 2.01, 7.76], [-3.99, 4.41, 8.76], [-3.99, 7.64, 8.76], [-1.11, 3.62, 9.37], [-1.1, 0.39, 9.37], [-5.51, 6.03, 10.17], [-3.37, 2.01, 10.27], [-2.84, 0.02, 10.48], [-2.84, 4.01, 10.48], [-2.27, 6.03, 10.61], [-0.07, 2.01, 10.81], [-4.49, 4.46, 11.67], [-4.49, 7.6, 11.67], [-1.68, 3.58, 12.24], [-1.68, 0.44, 12.24], [-2.88, 6.03, 13.09], [-5.02, 2.01, 13.19], [-5.61, 0.0, 13.4], [-5.61, 4.02, 13.4], [-0.58, 6.03, 13.62], [-2.73, 2.01, 13.72], [-3.93, 4.46, 14.57], [-3.93, 7.6, 14.57], [-1.12, 3.58, 15.14], [-1.12, 0.44, 15.14], [-5.53, 6.03, 15.99], [-3.39, 2.01, 16.09], [-2.8, 0.0, 16.31], [-2.8, 4.02, 16.31], [-2.22, 6.03, 16.52], [-0.08, 2.01, 16.62], [-4.49, 4.46, 17.47], [-4.49, 7.6, 17.47], [-1.68, 3.58, 18.04], [-1.68, 0.44, 18.04], [-2.88, 6.03, 18.9], [-5.02, 2.01, 19.0], [-5.61, 0.0, 19.21], [-5.61, 4.02, 19.21], [-0.58, 6.03, 19.42], [-2.73, 2.01, 19.52], [-3.93, 4.46, 20.38], [-3.93, 7.6, 20.38], [-1.14, 3.57, 20.9], [-1.14, 0.44, 20.91], [-5.59, 6.03, 21.84], [-3.36, 2.01, 21.92], [-2.79, 8.03, 22.1], [-2.8, 4.02, 22.09], [-2.23, 6.03, 22.29], [-0.06, 2.01, 22.41], [-4.5, 4.41, 23.21], [-4.5, 7.64, 23.21], [-1.7, 3.6, 23.85], [-1.71, 0.4, 23.86], [-2.81, 6.01, 24.7], [-5.0, 2.01, 24.82], [-5.46, 8.0, 24.96], [-5.45, 4.06, 24.97], [-0.54, 6.03, 25.19], [-2.75, 2.02, 25.26], [-3.65, 4.2, 25.98], [-3.68, 7.79, 26.02], [-7.56, 3.91, 6.7], [-7.56, 0.11, 6.7], [-8.32, 6.03, 7.4], [-10.72, 2.01, 7.32], [-0.17, 0.1, 7.65], [-0.17, 3.92, 7.65], [-5.99, 6.03, 7.69], [-8.44, 2.01, 7.76], [-9.6, 4.41, 8.76], [-9.6, 7.64, 8.76], [-6.71, 3.62, 9.37], [-6.71, 0.39, 9.37], [-11.12, 6.03, 10.17], [-8.97, 2.01, 10.27], [-8.45, 0.02, 10.48], [-8.45, 4.01, 10.48], [-7.88, 6.03, 10.61], [-5.68, 2.01, 10.81], [-10.1, 4.46, 11.67], [-10.1, 7.6, 11.67], [-7.29, 3.58, 12.24], [-7.29, 0.44, 12.24], [-8.49, 6.03, 13.09], [-10.63, 2.01, 13.19], [0.0, 0.0, 13.4], [0.0, 4.02, 13.4], [-6.19, 6.03, 13.62], [-8.33, 2.01, 13.72], [-9.53, 4.46, 14.57], [-9.53, 7.6, 14.57], [-6.73, 3.58, 15.14], [-6.73, 0.44, 15.14], [-11.14, 6.03, 15.99], [-9.0, 2.01, 16.09], [-8.41, 0.0, 16.31], [-8.41, 4.02, 16.31], [-7.83, 6.03, 16.52], [-5.69, 2.01, 16.62], [-10.1, 4.46, 17.47], [-10.1, 7.6, 17.47], [-7.29, 3.58, 18.04], [-7.29, 0.44, 18.04], [-8.49, 6.03, 18.9], [-10.63, 2.01, 19.0], [0.0, 0.0, 19.21], [0.0, 4.02, 19.21], [-6.19, 6.03, 19.42], [-8.33, 2.01, 19.52], [-9.53, 4.46, 20.38], [-9.53, 7.6, 20.38], [-6.74, 3.62, 20.94], [-6.74, 0.4, 20.94], [-11.13, 6.03, 21.79], [-8.93, 2.01, 21.92], [-8.39, 8.04, 22.19], [-8.39, 4.02, 22.2], [-7.9, 6.03, 22.46], [-5.71, 2.01, 22.42], [-10.21, 4.3, 23.15], [-10.21, 7.76, 23.15], [-7.22, 3.56, 23.9], [-7.23, 0.45, 23.9], [-8.29, 6.04, 25.08], [-10.94, 2.01, 24.98], [-11.09, 7.95, 24.91], [-11.09, 4.11, 24.91], [-5.93, 6.03, 25.14], [-8.51, 2.02, 25.49], [-9.36, 4.18, 25.84], [-9.36, 7.9, 25.84], [-0.94, 2.05, 49.3], [-10.53, 4.06, 48.57], [-3.88, 4.06, 48.36], [-8.56, 2.05, 47.39], [-2.69, 2.05, 47.15], [-6.44, 4.06, 46.61], [-0.27, 4.06, 46.22], [-5.09, 2.05, 45.44], [-9.7, 2.05, 45.04], [-7.91, 4.06, 44.39], [-2.28, 2.05, 43.58], [-4.05, 4.05, 42.96], [-10.68, 4.06, 42.53], [-5.85, 2.05, 41.72], [-0.77, 2.06, 41.34], [-8.07, 4.06, 40.98], [-2.98, 4.07, 40.6], [-9.37, 2.05, 39.78], [-4.78, 2.07, 39.35], [-6.56, 4.08, 38.74], [-0.95, 2.07, 37.91], [-10.39, 4.09, 37.3], [-3.76, 4.07, 36.86], [-8.59, 2.06, 36.05], [-2.46, 2.05, 35.67], [-6.37, 4.08, 35.31], [-0.24, 4.07, 34.93], [-5.07, 2.06, 34.12], [-9.66, 2.04, 33.69], [-7.89, 4.05, 33.07], [-2.37, 2.05, 32.22], [-4.2, 4.12, 31.62], [-10.75, 4.06, 31.18], [-5.88, 2.06, 30.48], [-0.94, 2.07, 30.06], [-8.36, 4.07, 29.7], [-3.0, 4.1, 29.25], [-9.48, 2.04, 28.42], [-4.87, 2.13, 28.15], [-6.59, 3.98, 27.45], [-0.94, 6.07, 49.3], [-10.53, 0.04, 48.57], [-3.88, 0.04, 48.36], [-8.56, 6.07, 47.39], [-2.69, 6.07, 47.15], [-6.44, 0.04, 46.61], [-0.27, 0.04, 46.22], [-5.09, 6.07, 45.44], [-9.7, 6.07, 45.04], [-7.91, 0.04, 44.39], [-2.28, 6.06, 43.58], [-4.05, 0.03, 42.96], [-10.68, 0.05, 42.53], [-5.85, 6.07, 41.72], [-0.77, 6.08, 41.34], [-8.07, 0.04, 40.98], [-2.98, 0.05, 40.6], [-9.37, 6.07, 39.78], [-4.78, 6.09, 39.35], [-6.56, 0.06, 38.74], [-0.95, 6.09, 37.91], [-10.39, 0.07, 37.3], [-3.76, 0.05, 36.86], [-8.59, 6.08, 36.05], [-2.46, 6.07, 35.67], [-6.37, 0.06, 35.31], [-0.24, 0.05, 34.93], [-5.07, 6.08, 34.12], [-9.66, 6.06, 33.69], [-7.89, 0.04, 33.07], [-2.32, 6.08, 32.22], [-4.22, 8.04, 31.62], [-10.75, 0.03, 31.19], [-5.84, 6.08, 30.33], [-0.92, 6.08, 30.01], [-8.37, 0.01, 29.72], [-3.02, 0.0, 29.24], [-9.39, 6.06, 28.36], [-4.73, 6.19, 27.85], [-6.57, 0.15, 27.46]], "relaxed_positions_A": [[-1.95, 3.91, 6.7], [-1.95, 0.11, 6.7], [-2.71, 6.03, 7.4], [-5.12, 2.01, 7.32], [-5.77, 0.1, 7.65], [-5.78, 3.92, 7.65], [-0.38, 6.03, 7.69], [-2.84, 2.01, 7.76], [-3.99, 4.41, 8.76], [-3.99, 7.64, 8.76], [-1.11, 3.62, 9.37], [-1.1, 0.39, 9.37], [-5.51, 6.03, 10.17], [-3.37, 2.01, 10.27], [-2.84, 0.02, 10.48], [-2.84, 4.01, 10.48], [-2.27, 6.03, 10.61], [-0.07, 2.01, 10.81], [-4.49, 4.46, 11.67], [-4.49, 7.6, 11.67], [-1.68, 3.58, 12.24], [-1.68, 0.44, 12.24], [-2.88, 6.03, 13.09], [-5.02, 2.01, 13.19], [-5.61, 0.0, 13.4], [-5.61, 4.02, 13.4], [-0.58, 6.03, 13.62], [-2.73, 2.01, 13.72], [-3.93, 4.46, 14.57], [-3.93, 7.6, 14.57], [-1.12, 3.58, 15.14], [-1.12, 0.44, 15.14], [-5.53, 6.03, 15.99], [-3.39, 2.01, 16.09], [-2.8, 0.0, 16.31], [-2.8, 4.02, 16.31], [-2.22, 6.03, 16.52], [-0.08, 2.01, 16.62], [-4.49, 4.46, 17.47], [-4.49, 7.6, 17.47], [-1.68, 3.58, 18.04], [-1.68, 0.44, 18.04], [-2.88, 6.03, 18.9], [-5.02, 2.01, 19.0], [-5.61, 0.0, 19.21], [-5.61, 4.02, 19.21], [-0.58, 6.03, 19.42], [-2.73, 2.01, 19.52], [-3.93, 4.46, 20.38], [-3.93, 7.6, 20.38], [-1.14, 3.55, 20.91], [-1.14, 0.47, 20.91], [-5.57, 6.03, 21.78], [-3.39, 2.01, 21.94], [-2.8, 8.04, 22.08], [-2.8, 4.02, 22.07], [-2.22, 6.03, 22.25], [-0.06, 2.01, 22.43], [-4.5, 4.45, 23.22], [-4.5, 7.61, 23.22], [-1.73, 3.62, 23.86], [-1.73, 0.4, 23.87], [-2.79, 6.02, 24.6], [-4.98, 2.01, 24.82], [-5.48, 8.01, 24.93], [-5.47, 4.05, 24.94], [-0.56, 6.03, 25.17], [-2.74, 2.02, 25.2], [-3.71, 4.33, 26.02], [-3.72, 7.71, 26.04], [-7.56, 3.91, 6.7], [-7.56, 0.11, 6.7], [-8.32, 6.03, 7.4], [-10.72, 2.01, 7.32], [-0.17, 0.1, 7.65], [-0.17, 3.92, 7.65], [-5.99, 6.03, 7.69], [-8.44, 2.01, 7.76], [-9.6, 4.41, 8.76], [-9.6, 7.64, 8.76], [-6.71, 3.62, 9.37], [-6.71, 0.39, 9.37], [-11.12, 6.03, 10.17], [-8.97, 2.01, 10.27], [-8.45, 0.02, 10.48], [-8.45, 4.01, 10.48], [-7.88, 6.03, 10.61], [-5.68, 2.01, 10.81], [-10.1, 4.46, 11.67], [-10.1, 7.6, 11.67], [-7.29, 3.58, 12.24], [-7.29, 0.44, 12.24], [-8.49, 6.03, 13.09], [-10.63, 2.01, 13.19], [0.0, 0.0, 13.4], [0.0, 4.02, 13.4], [-6.19, 6.03, 13.62], [-8.33, 2.01, 13.72], [-9.53, 4.46, 14.57], [-9.53, 7.6, 14.57], [-6.73, 3.58, 15.14], [-6.73, 0.44, 15.14], [-11.14, 6.03, 15.99], [-9.0, 2.01, 16.09], [-8.41, 0.0, 16.31], [-8.41, 4.02, 16.31], [-7.83, 6.03, 16.52], [-5.69, 2.01, 16.62], [-10.1, 4.46, 17.47], [-10.1, 7.6, 17.47], [-7.29, 3.58, 18.04], [-7.29, 0.44, 18.04], [-8.49, 6.03, 18.9], [-10.63, 2.01, 19.0], [0.0, 0.0, 19.21], [0.0, 4.02, 19.21], [-6.19, 6.03, 19.42], [-8.33, 2.01, 19.52], [-9.53, 4.46, 20.38], [-9.53, 7.6, 20.38], [-6.74, 3.62, 20.96], [-6.74, 0.4, 20.96], [-11.12, 6.03, 21.75], [-8.95, 2.01, 21.93], [-8.4, 8.04, 22.19], [-8.4, 4.02, 22.19], [-7.87, 6.03, 22.5], [-5.73, 2.01, 22.43], [-10.22, 4.32, 23.13], [-10.22, 7.74, 23.13], [-7.22, 3.54, 23.9], [-7.22, 0.48, 23.9], [-8.29, 6.03, 25.02], [-10.95, 2.01, 24.96], [-11.09, 7.94, 24.91], [-11.09, 4.13, 24.91], [-5.94, 6.03, 25.28], [-8.51, 2.01, 25.53], [-9.37, 4.19, 25.81], [-9.37, 7.88, 25.81], [-0.93, 2.04, 49.3], [-10.52, 4.05, 48.57], [-3.87, 4.04, 48.36], [-8.55, 2.03, 47.39], [-2.68, 2.04, 47.15], [-6.43, 4.05, 46.61], [-0.26, 4.04, 46.22], [-5.08, 2.04, 45.44], [-9.69, 2.04, 45.04], [-7.9, 4.05, 44.39], [-2.27, 2.03, 43.58], [-4.04, 4.04, 42.96], [-10.67, 4.05, 42.53], [-5.84, 2.04, 41.72], [-0.76, 2.05, 41.34], [-8.06, 4.05, 40.98], [-2.97, 4.06, 40.6], [-9.36, 2.04, 39.78], [-4.77, 2.06, 39.35], [-6.55, 4.07, 38.74], [-0.94, 2.06, 37.91], [-10.38, 4.07, 37.3], [-3.75, 4.05, 36.86], [-8.58, 2.05, 36.05], [-2.45, 2.04, 35.67], [-6.36, 4.06, 35.31], [-0.23, 4.05, 34.93], [-5.06, 2.05, 34.12], [-9.65, 2.03, 33.69], [-7.88, 4.04, 33.07], [-2.39, 2.01, 32.3], [-4.23, 4.11, 31.57], [-10.7, 4.04, 31.23], [-5.88, 2.02, 30.48], [-0.97, 2.03, 30.17], [-8.34, 4.04, 29.65], [-2.96, 4.05, 29.26], [-9.53, 2.01, 28.41], [-4.87, 2.04, 28.15], [-6.62, 3.86, 27.41], [-0.93, 6.06, 49.3], [-10.52, 0.03, 48.57], [-3.87, 0.02, 48.36], [-8.55, 6.05, 47.39], [-2.68, 6.06, 47.15], [-6.43, 0.03, 46.61], [-0.26, 0.03, 46.22], [-5.08, 6.06, 45.44], [-9.69, 6.06, 45.04], [-7.9, 0.03, 44.39], [-2.27, 6.05, 43.58], [-4.04, 0.02, 42.96], [-10.67, 0.03, 42.53], [-5.84, 6.06, 41.72], [-0.76, 6.06, 41.34], [-8.06, 0.03, 40.98], [-2.97, 0.04, 40.6], [-9.36, 6.06, 39.78], [-4.77, 6.08, 39.35], [-6.55, 0.05, 38.74], [-0.94, 6.08, 37.91], [-10.38, 0.05, 37.3], [-3.75, 0.03, 36.86], [-8.58, 6.07, 36.05], [-2.45, 6.06, 35.67], [-6.36, 0.04, 35.31], [-0.23, 0.03, 34.93], [-5.06, 6.07, 34.12], [-9.65, 6.05, 33.69], [-7.88, 0.02, 33.07], [-2.33, 6.04, 32.26], [-4.24, 7.95, 31.56], [-10.7, -0.01, 31.23], [-5.83, 6.03, 30.29], [-0.9, 6.04, 30.08], [-8.34, -0.02, 29.66], [-2.97, -0.04, 29.24], [-9.4, 6.03, 28.34], [-4.69, 6.08, 27.57], [-6.6, 0.17, 27.42]], "largest_force_eV_per_A": 0.069}, "notes_on_the_results": {"warnings": ["The comparison with measurements had no search of the whole zone, and took every spin–orbit shift from r²SCAN, so it doesn't test how the edges of Bi₂S₃ are found here."]}, "run_times": ["structure search with the learned potential PET-MAD and D3 (220 atoms): 399 s on 16 vCPUs (AMD EPYC).", "r²SCAN+rVV10 potentials and edges of a bulk crystal in our DFT code, 2 runs (20 atoms): 6 to 10 s each on 16 vCPUs (AMD EPYC, Intel Xeon).", "HSE06 band edges of a bulk crystal in our DFT code (20 atoms): 122 s on 60 vCPUs (AMD EPYC).", "HSE06 band edges of a bulk crystal in our DFT code (20 atoms): 10 s on 60 vCPUs (AMD EPYC).", "r²SCAN+rVV10 relaxation of a slab in our DFT code, 3 runs (80 to 220 atoms): 179 to 2,499 s each on 16 vCPUs (Intel Xeon).", "r²SCAN+rVV10 single point of a slab in our DFT code, 3 runs (80 to 220 atoms): 171 to 658 s each on 16 vCPUs (Intel Xeon).", "HSE06 band edges of PrScO₃, at listed points and over the zone, in our DFT code (20 atoms): 17 s on 16 vCPUs (AMD EPYC).", "HSE06 band edges of Bi₂S₃, at listed points and over the zone, in our DFT code (20 atoms): 26 s on 16 vCPUs (AMD EPYC).", "HSE06 band edges of Bi₂S₃ over the zone, without and with spin–orbit coupling, each started from r²SCAN, in our DFT code (20 atoms): 191 s on 16 vCPUs (Intel Xeon)."]}